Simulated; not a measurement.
{"title": "Ordered monolayers of R–SH (R = undec-10-enyl) on bare wurtzite ZnO(10-10)", "method": "Plane-wave PAW DFT in VASP 6.6.1, at 0 K with no vibrations. rev-vdW-DF2 relaxed the structures, and r²SCAN+rVV10, optB88-vdW and BEEF-vdW are single points on those. The three vdW-DFs use VASP's recommended PAW datasets at 500 eV, and r²SCAN+rVV10 harder ones at 600 eV. The single points have real-space projectors, a dipole correction and on a metal a finer mesh of k-points than the relaxations. Smearing is Gaussian, of 0.15 eV on a metal and otherwise 0.03, and energies are extrapolated to none. At each density, rigid molecules with extended chains were packed from random starts, the learned potential PET-MAD-S with D3 relaxed and varied the best of those, and DFT relaxed the lowest few. The free molecule is the lowest of up to four conformers, with its chain extended. A second search on the potential began from the lowest arrangements of the heads and their protons that it had found with ethyl tails.", "known_errors": "This kind of calculation missed our marks against measured monolayers, each of which was compared at its measured density, or else at the one with the lowest energy per molecule. For 33 layers the change of work function was off by 0.5 to 0.6 eV (69 to 87%, by the functional), mostly too negative, which is about as poor as guessing one value. Only 8 of those were measured from a clean face, and there rev-vdW-DF2 was off by 0.4 eV (56%). The tilts of 22 were off by 23° (109%), mostly too large. The thicknesses of 13 were off by 18%, and the densities of 18 by 19%, both mostly too small. The energies are unchecked. A second, harder search of 55 random layers found a packing over 0.1 eV lower for 3 of them, by up to 0.3 eV (16%). It moved their changes of work function, which depend strongly on the packing, by about 0.14 eV (12%) on average, and by up to 1.6 eV. Finer k-points moved 16 layers' energies by at most 0.02 eV (0.3% on average). The layer is a perfect crystal with at most three molecules in its cell, on a flat face. So small a cell can space the heads unevenly, which overstates a layer's crowding. A real layer has disordered chains, domains and pinholes, and may rebuild the face, as thiolates do on Cu, Ag and Au by binding adatoms. The search started from the stated form of the head, with acidic protons free to move, so another form may be lower. No barrier to forming the layer, or to its falling apart, was calculated. The energies leave out the entropy that a gas loses on binding, and any solvent, so they don't by themselves say which density forms. ", "face": {"name": "bare wurtzite ZnO(10-10)", "made": "The slab was cut from the bulk crystal, with 4 bilayers, of which the lowest 2 are held. Its back is bare and relaxed. It keeps the lattice constants of r²SCAN+rVV10, and was relaxed again in each layer's own cell."}, "molecule": {"formula": "C₁₁H₂₂S", "smiles": "SCCCCCCCCCC=C", "R": "undec-10-enyl"}, "equation": "R–SH → RS* + H*", "notation": "* marks what is on the face, and a negative energy is downhill from the clean face and the gas. The H* is on one of the face's anions. A tilt is from the face's normal, and the thickness runs from the clean face's highest atom to each molecule's highest, both other than H, and is averaged over the cell's molecules. The change of work function is that of the vacuum level over the face, against that under the slab. It leaves out band bending.", "layers": [{"molecules_per_nm²": 4.47, "area_per_molecule_Å²": 22.3, "molecules_in_the_cell": 3, "k_points": "2×3", "energy_of_the_equation_per_molecule_eV": {"rev-vdW-DF2": -2.54, "r²SCAN+rVV10": -2.71, "optB88-vdW": -2.96, "BEEF-vdW": -2.21}, "energy_per_area_in_rev-vdW-DF2_eV_per_nm²": -11.4, "change_of_work_function_eV": {"rev-vdW-DF2": -0.43, "r²SCAN+rVV10": -0.32, "optB88-vdW": -0.43, "BEEF-vdW": -0.3}, "tilt_of_each_tail_degrees": [34, 39, 33], "thickness_Å": 13.2, "gauche_bonds_within_the_cell's_tails": 0, "each_molecule's_bonds_to_the_face_Å": ["S–Zn 2.25", "S–Zn 2.27", "S–Zn 2.35, S–Zn 2.44"], "packings_relaxed_with_the_potential": 477, "DFT's_other_packings_above_it_eV_per_molecule": [0.03, 0.04]}, {"molecules_per_nm²": 3.98, "area_per_molecule_Å²": 25.1, "molecules_in_the_cell": 2, "k_points": "2×3", "energy_of_the_equation_per_molecule_eV": {"rev-vdW-DF2": -2.63, "r²SCAN+rVV10": -2.81, "optB88-vdW": -3.04, "BEEF-vdW": -2.25}, "energy_per_area_in_rev-vdW-DF2_eV_per_nm²": -10.5, "change_of_work_function_eV": {"rev-vdW-DF2": -0.56, "r²SCAN+rVV10": -0.46, "optB88-vdW": -0.55, "BEEF-vdW": -0.43}, "tilt_of_each_tail_degrees": [46, 44], "thickness_Å": 11.8, "gauche_bonds_within_the_cell's_tails": 0, "each_molecule's_bonds_to_the_face_Å": ["S–Zn 2.36, S–Zn 2.39", "S–Zn 2.28"], "packings_relaxed_with_the_potential": 450, "DFT's_other_packings_above_it_eV_per_molecule": [0.09, 0.17]}, {"molecules_per_nm²": 2.98, "area_per_molecule_Å²": 33.5, "molecules_in_the_cell": 1, "k_points": "3×3", "energy_of_the_equation_per_molecule_eV": {"rev-vdW-DF2": -2.69, "r²SCAN+rVV10": -2.9, "optB88-vdW": -3.1, "BEEF-vdW": -2.28}, "energy_per_area_in_rev-vdW-DF2_eV_per_nm²": -8.0, "change_of_work_function_eV": {"rev-vdW-DF2": -1.04, "r²SCAN+rVV10": -0.98, "optB88-vdW": -1.04, "BEEF-vdW": -0.95}, "tilt_of_each_tail_degrees": [60], "thickness_Å": 9.3, "gauche_bonds_within_the_cell's_tails": 0, "each_molecule's_bonds_to_the_face_Å": ["S–Zn 2.36, S–Zn 2.47"], "packings_relaxed_with_the_potential": 235, "DFT's_other_packings_above_it_eV_per_molecule": [0.02, 0.1]}], "between_the_densities": {"molecules_per_nm²_with_the_lowest_energy_per_molecule": {"rev-vdW-DF2": 2.98, "r²SCAN+rVV10": 2.98, "optB88-vdW": 2.98, "BEEF-vdW": 2.98}, "one_density_is_within_0.05_eV_of_the_lowest_in_every_method": true, "energy_of_each_added_molecule_eV": {"from 2.98 to 3.98 per nm²": {"rev-vdW-DF2": -2.4, "r²SCAN+rVV10": -2.5, "optB88-vdW": -2.9, "BEEF-vdW": -2.2}, "from 3.98 to 4.47 per nm²": {"rev-vdW-DF2": -1.9, "r²SCAN+rVV10": -1.9, "optB88-vdW": -2.2, "BEEF-vdW": -1.9}}, "note": "An added molecule's energy is a small difference between two layers, which magnifies their errors several times."}, "structure_of_one_layer": {"molecules_per_nm²": 4.47, "cell_Å": [[-9.677, 5.196, 0.0], [-3.226, -5.196, 0.0], [0.0, 0.0, 42.0]], "atoms_Å": ["Zn -11.30 0.16 1.34 held", "O -8.07 1.97 1.00 held", "Zn -9.68 2.58 1.82 held", "O -9.68 4.54 1.96 held", "Zn -9.68 5.18 3.88 held", "O -9.67 1.94 3.77 held", "Zn -8.06 2.56 4.68 held", "O -11.29 -0.67 4.76 held", "Zn -11.29 -0.03 6.65", "O -8.08 1.95 6.58", "Zn -9.66 2.52 7.63", "O -9.68 4.52 7.62", "Zn -9.66 5.16 9.47", "O -9.62 1.96 9.56", "Zn -7.94 2.39 10.56", "O -11.28 -0.72 10.45", "Zn -8.07 0.16 1.34 held", "O -4.84 1.97 1.00 held", "Zn -6.45 2.58 1.82 held", "O -9.68 -0.66 1.96 held", "Zn -9.68 -0.02 3.88 held", "O -6.45 1.94 3.77 held", "Zn -4.84 2.56 4.68 held", "O -8.06 -0.67 4.76 held", "Zn -8.05 -0.04 6.65", "O -4.83 1.94 6.57", "Zn -6.45 2.56 7.53", "O -9.68 -0.63 7.61", "Zn -9.56 -0.06 9.51", "O -6.43 1.87 9.33", "Zn -8.15 -2.67 10.57", "O -8.04 -0.74 10.46", "Zn -4.84 0.16 1.34 held", "O -4.84 -3.22 1.00 held", "Zn -6.45 -2.62 1.82 held", "O -6.46 -0.66 1.96 held", "Zn -6.45 -0.02 3.88 held", "O -6.45 -3.26 3.77 held", "Zn -4.84 -2.64 4.68 held", "O -4.84 -0.67 4.76 held", "Zn -4.85 -0.03 6.64", "O -4.85 -3.27 6.60", "Zn -6.47 -2.67 7.60", "O -6.44 -0.69 7.59", "Zn -6.55 -0.09 9.48", "O -6.51 -3.27 9.49", "Zn -4.88 -2.77 10.62", "O -4.82 -0.73 10.48", "Zn -1.62 0.16 1.34 held", "O -11.29 1.97 1.00 held", "Zn -3.23 -2.62 1.82 held", "O -3.23 -0.66 1.96 held", "Zn -3.23 -0.02 3.88 held", "O -3.22 -3.26 3.77 held", "Zn -11.29 2.56 4.68 held", "O -1.61 -0.67 4.76 held", "Zn -1.61 -0.05 6.65", "O -11.29 1.96 6.63", "Zn -3.25 -2.67 7.59", "O -3.23 -0.68 7.60", "Zn -3.25 -0.02 9.43", "O -3.27 -3.25 9.51", "Zn -1.62 -2.77 10.56", "O -1.61 -0.74 10.40", "S -1.77 -3.59 12.65", "C -0.43 -2.66 13.51", "C -0.95 -2.06 14.81", "C 0.09 -1.23 15.56", "C -0.48 -0.64 16.85", "C 0.51 0.22 17.64", "C -0.09 0.79 18.92", "C 0.91 1.60 19.75", "C 0.34 2.10 21.08", "C 1.40 2.80 21.94", "C 0.90 3.21 23.29", "C 0.88 4.46 23.75", "H 0.42 -3.34 13.69", "H -0.07 -1.85 12.84", "H -1.83 -1.42 14.58", "H -1.32 -2.87 15.46", "H 0.97 -1.86 15.80", "H 0.46 -0.41 14.91", "H -1.37 -0.03 16.61", "H -0.84 -1.46 17.50", "H 0.88 1.04 17.00", "H 1.40 -0.39 17.89", "H -0.97 1.42 18.67", "H -0.48 -0.04 19.54", "H 1.80 0.98 19.94", "H 1.26 2.47 19.15", "H -0.08 1.24 21.64", "H -0.50 2.80 20.89", "H 2.25 2.09 22.08", "H 1.80 3.68 21.40", "H 0.54 2.40 23.93", "H 1.23 5.30 23.13", "H 0.51 4.71 24.74", "S -5.82 -3.83 12.39", "C -5.08 -3.46 14.03", "C -5.03 -1.98 14.40", "C -4.69 -1.85 15.89", "C -4.62 -0.42 16.42", "C -4.32 -0.38 17.92", "C -4.23 1.03 18.48", "C -3.95 1.08 19.98", "C -3.90 2.51 20.51", "C -3.66 2.61 22.03", "C -3.80 4.01 22.55", "C -2.87 4.67 23.25", "H -5.72 -4.00 14.74", "H -4.07 -3.90 14.06", "H -4.26 -1.48 13.79", "H -5.99 -1.49 14.18", "H -5.46 -2.41 16.47", "H -3.73 -2.37 16.10", "H -3.84 0.14 15.87", "H -5.57 0.10 16.21", "H -3.37 -0.92 18.12", "H -5.11 -0.94 18.46", "H -3.44 1.59 17.94", "H -5.18 1.57 18.27", "H -4.72 0.51 20.53", "H -2.99 0.57 20.19", "H -4.86 3.02 20.27", "H -3.11 3.08 19.98", "H -4.39 1.95 22.53", "H -2.66 2.21 22.28", "H -4.74 4.51 22.31", "H -1.91 4.21 23.50", "H -3.05 5.68 23.61", "S -6.49 1.94 12.35", "C -6.36 3.50 13.32", "C -5.78 3.29 14.71", "C -5.62 4.64 15.41", "C -5.24 4.58 16.88", "C -5.15 5.97 17.51", "C -4.84 5.98 19.01", "C -4.79 7.39 19.59", "C -4.51 7.42 21.09", "C -4.46 8.85 21.65", "C -4.18 8.90 23.13", "C -4.97 9.47 24.04", "H -5.75 4.22 12.74", "H -7.37 3.92 13.40", "H -6.44 2.63 15.30", "H -4.80 2.77 14.64", "H -4.87 5.25 14.86", "H -6.58 5.20 15.32", "H -5.99 3.98 17.43", "H -4.28 4.04 17.01", "H -6.10 6.50 17.33", "H -4.37 6.56 16.98", "H -5.62 5.39 19.54", "H -3.89 5.46 19.20", "H -4.02 7.98 19.06", "H -5.75 7.90 19.39", "H -3.55 6.91 21.30", "H -5.28 6.85 21.63", "H -3.68 9.41 21.11", "H -5.42 9.37 21.44", "H -3.25 8.42 23.46", "H -5.92 9.95 23.75", "H -4.72 9.47 25.10", "H -4.82 -0.33 11.38", "H -11.21 -0.24 11.33", "H -1.73 -0.28 11.29"]}, "run_times": ["rev-vdW-DF2 relaxation of a molecule in VASP, with the learned potential PET-MAD-S choosing the steps, 4 runs (34 atoms): 273 to 756 s each on 32 vCPUs (AMD EPYC).", "single points of a molecule in VASP, in rev-vdW-DF2, optB88-vdW, BEEF-vdW (34 atoms): 406 s on 32 vCPUs (AMD EPYC).", "single points of a molecule in VASP, in r²SCAN+rVV10 (34 atoms): 473 s on 32 vCPUs (Intel Xeon).", "search over packings with the learned potential PET-MAD-S and D3, 12 runs (66 to 166 atoms): 388 to 1,684 s each on 32 vCPUs (AMD EPYC, Intel Xeon).", "rev-vdW-DF2 relaxation in VASP, with the learned potential PET-MAD-S choosing the steps, 13 runs (64 to 166 atoms): 327 to 2,360 s each on 32 vCPUs (AMD EPYC, Intel Xeon).", "single points in VASP, in rev-vdW-DF2, optB88-vdW, BEEF-vdW, 4 runs (64 to 166 atoms): 373 to 1,848 s each on 32 vCPUs (AMD EPYC).", "single points in VASP, in r²SCAN+rVV10, 6 runs (32 to 166 atoms): 428 to 2,240 s each on 32 vCPUs (AMD EPYC, Intel Xeon).", "single points in VASP, in rev-vdW-DF2, with spin, 3 runs (66 to 166 atoms): 353 to 1,071 s each on 32 vCPUs (AMD EPYC, Intel Xeon).", "rev-vdW-DF2 relaxation in VASP, with the learned potential PET-MAD-S choosing the steps, 6 runs (32 to 48 atoms): 331 to 620 s each on 16 vCPUs (AMD EPYC, Intel Xeon).", "single points in VASP, in rev-vdW-DF2, optB88-vdW, BEEF-vdW, 2 runs (32 to 48 atoms): 844 to 1,157 s each on 16 vCPUs (AMD EPYC, Intel Xeon).", "search over packings with the learned potential PET-MAD-S and D3, 6 runs (41 to 66 atoms): 111 to 437 s each on 16 vCPUs (AMD EPYC)."]}